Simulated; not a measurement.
{"formula": "RaTeSe2", "space_group": "Pm", "property": "electric field gradients and quadrupole couplings", "method": {"name": "r²SCAN+rVV10", "program": "dft", "known_error": "In our tests on 74 crystals, 83 quadrupole couplings of various elements lay typically 10% from the measured ones, and within 25% four times in five, though small ones can be far off."}, "notes": ["The gradients are for atoms at rest. Vzz is the tensor's principal value of largest size. A site's number counts its element's sites in the structure's order.", "Spin–orbit coupling is left out, which can move the gradients at and beside Te. In our tests it moved some heavy elements' by next to nothing, and Bi's in Bi₂Se₃ by over half.", "We haven't compared a gradient at Ra with measurement, so the known error doesn't cover it.", "The remaining notes are on the crystal's structure and ground state.", "Nearly all the compounds of Ra from which the hull is built are copies of like elements' compounds, so a missing competing phase is likelier than usual."], "caution": "Some of these results are doubtful; see the notes after them.", "values": {"sites": {"Ra": {"Vzz_1e21_V_per_m2": -4.27, "asymmetry": 0.15, "Vzz_axis": "at 54° to its shortest bond (to Se)"}, "Te": {"Vzz_1e21_V_per_m2": -82.2, "asymmetry": 0.0}, "Se1": {"Vzz_1e21_V_per_m2": 40.8, "asymmetry": 0.2}, "Se2": {"Vzz_1e21_V_per_m2": 44.5, "asymmetry": 0.07}}}, "structure": {"cell": {"a": 4.418, "b": 5.438, "c": 5.483, "beta": 90.42}, "sites": [["Ra", "1a", 0, 0, 0], ["Te", "1b", 0.3605, 0.5, 0.5406], ["Se", "1a", 0.5032, 0, 0.4994], ["Se", "1b", 0.5091, 0.5, 1.0043]], "relaxed_in": "r²SCAN+rVV10", "starting_structure": "a guess, made by putting other elements into another crystal's structure, with its cell estimated from like compounds, by learned potentials and a fit to DFT's volumes"}, "ground_state": {"method": "r²SCAN+rVV10", "program": "dft", "energy_above_hull_meV_per_atom": 1, "magnetic_order": "none"}, "notes_on_the_results": {"notes": ["At Te, Se1 and Se2, a coarser mesh of k-points may change the gradient by up to a quarter, or by 0.04 × 10²¹ V/m² where it is small."]}, "run_times": {"this_property": ["r²SCAN+rVV10 single point with electric field gradients, 2 runs (4 atoms): 51 s (3,080 k-points) and 58 s (7,560 k-points) on 16 vCPUs."]}}